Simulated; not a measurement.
{"reaction": "GeH4 + SiHCl → GeH3SiH2Cl", "what": "Insertion in the gas: SiHCl inserts into the Ge–H bond.", "about": "One reaction of two uncharged molecules in the gas. The first is a precursor for atomic layer or chemical vapour deposition, a fragment of one or the product of its earlier exchanges, and the other a co-reactant, etchant, by-product or radical that it may meet. Such reactions run where doses overlap, and are only analogues of those on a surface. The reaction was listed by rule, so the same pair may react faster in another way, and its molecules may never have been made. Each is taken as a monomer, though some, such as BH3 and many of Al's, dimerise. Formulas show which atoms are joined, and no multiple bonds.", "method": {"program": "PySCF 2.15.1, in Gaussian basis sets with density fitting. Elements beyond Kr have scalar-relativistic core potentials, and lighter ones no relativity.", "search": "The learned potential OrbMol-v2 searched each molecule's shapes, conformers and spins. It sought the path from random guesses with the bonds half made, and by drawing the free molecules together, and followed each saddle down on both sides. Isomers of one complex are taken to interconvert freely.", "structures": "The lowest few forms of each molecule and the lowest path's saddles were relaxed in ωB97X-D3(BJ), in def2-TZVP with def2-SVP on C and H. So were that path's intermediates, and the reactants' complex and the deepest one where the potential binds them by over 34 kJ/mol, in one whole spin. That functional also gave the harmonic vibrations (by finite differences), the dipoles, the Mayer bond orders and the Hirshfeld charges, whose free atoms are spherical, spin-restricted Hartree–Fock ones.", "energies": "Single points on those structures in def2-TZVPD, with no counterpoise correction. ωB97M-V is the main method, and each molecule has the spin that is lowest in it. Open shells are unrestricted, and so is a singlet saddle, pair's complex or molecule with a partly filled d shell, where ωB97X-D3(BJ) finds that lower. Those states were tested for stability only in that functional, from which the others start. The d⁰ molecules of Cr, Ru and Os were tested too, unless a doubt says otherwise, but are taken as open shells only where all four functionals prefer that by 8 kJ/mol or more, since exact exchange favours it. Other singlet molecules are restricted and untested. r²SCAN has no exact exchange, and usually puts barriers too low. Spin–orbit coupling is left out, but for the levels of free O, OH and halogen atoms, which are from separate first-order PBE0 runs in our DFT code.", "CCSD(T)": "On restricted Hartree–Fock orbitals with a frozen core, in def2-TZVPP, plus MP2's change on going to def2-QZVPP. It isn't extrapolated to a complete basis. Transition metals' outer s and p shells, and the d shells of Ga to Br and In to I, are correlated in these valence bases with no counterpoise correction, which overbinds their saddles and complexes (by up to 26 kJ/mol, or 39%, in a few tests in MP2).", "thermal_terms": "Ideal gases at 1 bar, of rigid rotors with unscaled harmonic vibrations, each in one conformer. The entropy of modes under about 100 cm⁻¹ is damped by Grimme's formula. All the methods share these terms.", "rates": "Transition-state theory from the free reactants over each saddle, with Eckart's tunnelling. That is in series with their meeting, as hard spheres 5 Å across, and with the products' parting, by detailed balance with such a meeting (or for a single product, with its falling apart at kT/h). They're forward rates, in the limit of high pressure, with any complex in a steady state. An error of 10 kJ/mol changes one eightfold at 300 °C. The shared entropies' error can be tenfold too, and isn't in the spread."}, "known_errors": ["Against measurements on small molecules, ωB97M-V missed three of our five marks. Its reaction enthalpies are off by 7 kJ/mol on average (8%) in 27 cases with no transition metal, which passed, and by 20 (24%) in 14 with one, which missed. Its 16 rates of abstraction are off threefold on average, which passed. Its 12 other rates are off twentyfold, and their changes between like cases by 106%, which missed. The worst are its only two of transition metals: Ti(NMe2)4 with NH3 is ten million times too slow, for no known reason, and Fe(CO)4 with H2, which changes spin, 20,000 times too fast. Its 20 activation energies are off by 7 kJ/mol (42%), which missed. In that order CCSD(T), which lacks that Ti case, is off by 6%, 16%, elevenfold, eightfold and 21%. Four more cases have no calculated rate. Nearly all the rates are of silanes and germanes, and none is of Mo, W, Ru, Rh or Ir, nor of an exchange between centres, a silylation, an addition to an oxo or a transfer of O.", "In 47 random cases with a rate, most of them small, a separate search from other random starts gave one over ten times higher in 1 (2%), by 300,000 times, and over ten times lower in 2.", "DFT refines only the potential's lowest saddle for a stage, unless that fails. "], "molecules": {"GeH4": {"spin": "singlet", "reacting_bonds": ["Ge–H 1.53 Å, order 0.96"], "charges_e": ["Ge +0.24"], "dipole_D": 0.0, "symmetry_number": 12}, "SiHCl": {"spin": "singlet", "dipole_D": 1.05, "symmetry_number": 1}, "GeH3SiH2Cl": {"spin": "singlet", "reacting_bonds": ["Ge–Si 2.36 Å, order 0.96", "Si–H 1.48 Å, order 0.95"], "charges_e": ["Ge +0.18", "Si +0.25"], "dipole_D": 1.36, "symmetry_number": 1}}, "the_parted_bond_in_the_product": "Ge–H 3.22 Å, order 0.00", "reaction_enthalpy_at_298_K_kJ_mol": {"ωB97M-V": -189.6, "PW6B95-D3(BJ)": -198.6, "PBE0-D3(BJ)": -213.1, "r²SCAN-D4": -216.1, "CCSD(T)": -197.1, "range": "26.5 kJ/mol, 13% of their mean size", "signs": "agree"}, "of_which_zero_point_kJ_mol": 12.6, "reaction_entropy_at_298_K_J_mol_K": -136.3, "ωB97M-V_reaction_free_energy_at_1_bar_kJ_mol": {"100 °C": -138.4, "200 °C": -124.6, "300 °C": -110.9, "400 °C": -97.3}, "paths": [{"whole_spin": "singlet", "tries": 192, "path": "The lowest found. A lower one may exist.", "stages": [{"saddle_between": "the reactants' complex and the product, by descents in DFT", "imaginary_mode_cm-1": "502i", "enthalpy_over_the_free_reactants_at_298_K_kJ_mol": {"ωB97M-V": 15.8, "PW6B95-D3(BJ)": -0.5, "PBE0-D3(BJ)": -13.4, "r²SCAN-D4": -17.4, "CCSD(T)": 15.7, "range": "33.2 kJ/mol, 264% of their mean size", "signs": "differ"}, "of_which_zero_point_kJ_mol": 5.4, "entropy_at_298_K_J_mol_K": -135.4, "parting": ["Ge–H 1.81 Å, order 0.35"], "forming": ["Ge–Si 2.46 Å, order 0.70", "Si–H 1.68 Å, order 0.57"], "charge_on_the_first_reactants_atoms_e": 0.13, "structure_Å": "Ge 0.00 0.00 0.00; H 0.99 0.74 0.90; H 0.75 -0.72 -1.14; H -0.85 -1.05 0.72; H -0.46 1.20 -1.27; Si -1.69 1.77 -0.29; H -1.15 3.04 -0.87; Cl -3.19 1.17 -1.61"}]}], "rates": {"°C": [100, 200, 300, 400], "log10_rate_constant_cm3_per_molecule_and_s": {"ωB97M-V": [-15.6, -15.0, -14.6, -14.3], "PW6B95-D3(BJ)": [-13.4, -13.3, -13.1, -13.0], "PBE0-D3(BJ)": [-11.6, -11.9, -12.0, -12.0], "r²SCAN-D4": [-11.1, -11.4, -11.6, -11.7], "CCSD(T)": [-15.6, -15.0, -14.6, -14.3], "range": [4.5, 3.6, 3.0, 2.6]}, "ωB97M-V_log10_chance_per_collision": [-6.2, -5.7, -5.3, -5.0], "ωB97M-V_limited_at_300_°C_by": "a saddle", "ωB97M-V_tunnelling_factor_at_the_highest_saddle": [1.2, 1.1, 1.1, 1.0]}, "doubts": ["A single product has to lose its energy in collisions, so at a reactor's low pressure the rate can be far lower, or the product may fall apart in another way.", "Some of these results are doubtful; see the notes after them."], "notes_on_the_results": {"doubts": ["DFT didn't confirm the potential's lowest saddle for a stage of the singlet path, so the one given is from its next, which was up to 39 kJ/mol higher."]}, "run_times": ["search over shapes, conformers and spins, with the learned potential OrbMol-v2, 3 runs (3 to 8 atoms): 10 to 14 s each on 4 vCPUs (AMD EPYC, Intel Xeon).", "ωB97X-D3(BJ) relaxations and vibrations, and single points in four functionals, in PySCF, 3 runs (3 to 8 atoms): 24 to 298 s each on 4 vCPUs (AMD EPYC).", "search for a reaction's path, with the learned potential OrbMol-v2, 2 runs (8 atoms): 113 to 202 s each on 16 vCPUs (AMD EPYC).", "ωB97X-D3(BJ) saddle search and vibrations, and single points in four functionals, in PySCF (8 atoms): 1,782 s on 4 vCPUs (AMD EPYC).", "CCSD(T) in a triple-zeta basis, and MP2 in that and a quadruple-zeta one, in PySCF, 2 runs (8 atoms): 125 to 263 s each on 8 vCPUs (AMD EPYC).", "CCSD(T) in a triple-zeta basis, and MP2 in that and a quadruple-zeta one, in PySCF, 2 runs (3 to 5 atoms): 40 to 44 s each on 4 vCPUs (AMD EPYC)."]}